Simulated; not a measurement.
{"series": "A film of a polar (Pca2₁) fluorite-type crystal (001), 8 cation planes thick, at the polar bulk's lattice, between Mo(110) electrodes, polarised upwards, with one O moved from the film's outermost layer into the electrode at the top face", "what_changes": "the film", "about": "These values are gathered from the members' own records, and the series may have further members that aren't given here. A pair of members is compared in the methods that have both. The methods disagree on it if two put it in opposite orders, each by more than any stated margin, and it's otherwise too close to tell if one is within that margin. Signs are counted likewise. A percentage is null where the mean size is within the margin. Agreement between methods doesn't show that they're right.", "quantities": [{"quantity": "the energy to make the defect, in eV", "methods_and_checks": ["Each is a shorted, periodic stack at 0 K, relaxed in r²SCAN+rVV10 in VASP from one domain, with interfaces that the learned potential PET-MAD proposed. The other methods are single points on that structure. The electrodes are strained onto the film, by amounts and in cells that can differ between members. An alloy is one ordered arrangement. A stack with an electrode of pure Fe, Co or Ni has collinear spin, and any other has no spin, even if it's magnetic. A defect can trade electrons with the electrodes, and a charged one is then a sheet of charge, which can cost more than a dilute one would. Against measurements of which electrode takes more oxygen from Hf₀.₅Zr₀.₅O₂, three of four pairs are in the right order, which just misses our mark. TiN rightly comes before RuO₂, Mo and Pt, but W wrongly comes after Pt, by 0.3 eV (9%). Faces of nearly the same energy can have very different barriers, and the search can miss a lower one. Between HfO₂, Hf₀.₅Zr₀.₅O₂ and ZrO₂ on one electrode, beyond the usual shift between those films, 30% of the barriers differed by over 0.25 eV (14% of their mean), and the worst by 2.5 eV, which can reverse the change on switching. So such a difference may come from the face that was found, and not from the film or electrode."], "members": [{"member": "HfO₂", "note": "There is one in 79 Å², and the emptied site is 18.0 Å above the bottom cation plane and the atom is 21.0 Å above the bottom cation plane. Its cell has 79 Å², with an electrode strained by up to 2%. It has doubts on large moves of the atoms near its defect.", "r²SCAN+rVV10": 2.66, "PBEsol": 2.42, "LDA": 2.2, "RPBE": 2.91}, {"member": "Hf₀.₅Zr₀.₅O₂", "note": "There is one in 79 Å², and the emptied site is 18.7 Å above the bottom cation plane and the atom is 21.1 Å above the bottom cation plane. Its cell has 79 Å², with an electrode strained by up to 3%.", "r²SCAN+rVV10": 2.33, "PBEsol": 2.11, "LDA": 1.94, "RPBE": 2.51}, {"member": "ZrO₂", "note": "There is one in 80 Å², and the emptied site is 18.9 Å above the bottom cation plane and the atom is 21.2 Å above the bottom cation plane. Its cell has 80 Å², with an electrode strained by up to 3%.", "r²SCAN+rVV10": 2.42, "PBEsol": 2.21, "LDA": 2.1, "RPBE": 2.44}], "agreement": {"margin": 0.05, "all methods": {"on_each_member's_sign": {"agree": 3, "disagree": 0}, "on_each_pair's_order": {"agree": 2, "disagree": 1}}, "PBEsol against r²SCAN+rVV10": {"on_each_member's_sign": {"agree": 3, "disagree": 0}, "on_each_pair's_order": {"agree": 3, "disagree": 0}, "mean_difference": -0.223, "mean_absolute_difference_as_percent_of_the_mean_size": 9.0, "mean_absolute_difference_in_changes_between_members_as_percent_of_their_mean_size": 9.1}, "LDA against r²SCAN+rVV10": {"on_each_member's_sign": {"agree": 3, "disagree": 0}, "on_each_pair's_order": {"agree": 3, "disagree": 0}, "mean_difference": -0.39, "mean_absolute_difference_as_percent_of_the_mean_size": 15.8, "mean_absolute_difference_in_changes_between_members_as_percent_of_their_mean_size": 42.4}, "RPBE against r²SCAN+rVV10": {"on_each_member's_sign": {"agree": 3, "disagree": 0}, "on_each_pair's_order": {"agree": 2, "disagree": 1}, "mean_difference": 0.15, "mean_absolute_difference_as_percent_of_the_mean_size": 6.1, "mean_absolute_difference_in_changes_between_members_as_percent_of_their_mean_size": 69.7}}}]}